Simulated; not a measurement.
{"formula": "Ca2Ni2Au", "space_group": "Immm", "property": "Bader charges", "method": {"name": "r²SCAN, with Bader's analysis of the density", "program": "our DFT code", "known_error": "In our tests on over 100 crystals, our DFT code's and VASP's mean charges of an element differed by 0.01 e in the median, and by about 0.3 e at most, in perchlorates, where our DFT code's match a calculation with all the electrons."}, "notes": ["A Bader charge is not an oxidation state: in a salt it's usually smaller, and in an alloy it also counts how the atoms share the space.", "Our own script averages the atoms' charges, and gives any maximum of the density on a bond between two like atoms of a non-metal or metalloid to those atoms.", "Electrons between the atoms, as in an electride, count as an atom's unless the density has a maximum there.", "The values leave out spin–orbit coupling."], "values": {"mean_charges_e": {"Ca": 1.33, "Ni": -0.69, "Au": -1.27}, "mean_basin_volumes_Å3": {"Ca": 13.9, "Ni": 19.8, "Au": 28.7}}, "structure": {"cell": {"a": 4.344, "b": 5.174, "c": 8.551}, "sites": [["Ca", "4i", 0, 0, 0.2996], ["Ni", "4g", 0, 0.271, 0], ["Au", "2b", 0, 0.5, 0.5]], "relaxed_in": "r²SCAN", "starting_structure": "a guess, made by putting other elements into a known structure and scaling its cell"}, "ground_state": {"method": "r²SCAN", "program": "our DFT code", "energy_above_hull_meV_per_atom": 85, "magnetic_order": "none"}, "run_times": {"this_property": ["Our DFT code, r²SCAN single point with Bader charges (5 atoms, 960 k-points): 25 s on 4 vCPUs (AMD EPYC)."]}}